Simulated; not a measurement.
{"material": "Pnma Ca₃AsN(100) on Pn-3m SiC₂N₄(110)", "family": "junctions of semiconductors and insulators", "design": {"substrate": "SiC2N4", "film": "Ca3AsN", "fit": 1}, "method": "One abrupt interface between two stoichiometric slabs in vacuum, at 0 K, with the film strained to the substrate. Indices are on the axes of each space group's standard setting. Each crystal was relaxed beforehand in r²SCAN+rVV10 in VASP. The learned potential PET-MAD ranked its faces and endings, and with D3 chose the arrangement, and but for magnetic metals and some other magnets set the film's thinning and inner displacements and each slab's far face, which DFT holds as they are. r²SCAN+rVV10 in our DFT code (PAW, 480 eV, dipole correction) relaxed up to 6 Å on each side of the interface, and the same atoms of each slab alone, for up to three pairs of endings. The values are those of the pair with the highest work of separation less the cost of its two cuts, which is the potential's less what the bare slabs gain in DFT. Band edges are those of the unstrained bulk crystals in HSE06, plus any spin–orbit shift from r²SCAN in VASP, lined up by the atoms' potentials in each slab's middle, and followed to the interface along any field there.", "check_against_measurements": {"summary": "The valence offsets were compared with published measurements on 103 pairs, whatever face was measured, and the conduction offsets on 40, many of them derived from measured gaps. They were 0.91 and 0.93 eV off (root mean square). Half of the valence offsets were within 0.38 eV, but 19 missed by over 1 eV, and the worst by 3.9 eV. Sorted afterwards, those with a face that is said to be made neutral by a partly filled plane, or with a warning of a field, did no better than predicting no change, and those with a gap of over 6 eV were about 1.2 eV off. The work and the dipole are unchecked. About a fifth of the library was added after this comparison: most of its magnets, ordered alloys and semimetals, every crystal of over 24 atoms, and those with Pr, Nd or a noble gas.", "properties": {"valence offset": {"bar": "missed, with a mean error in a change of 0.92 eV, against a bar of 0.35 and 1.76 for predicting no change", "least_change_taken_as_resolved": "0.95 eV"}, "conduction offset": {"bar": "missed, with a mean error in a change of 0.70 eV, against a bar of 0.35 and 1.42 for predicting no change", "least_change_taken_as_resolved": "0.95 eV"}}}, "warnings": ["Nothing tests how far the two crystals would react in time, or whether this interface could be grown. Other faces, endings or oxygen contents can give very different values."], "caution": "Some of these results are doubtful; see the notes after them.", "substrate": {"formula": "SiC2N4", "space_group": "Pn-3m", "lattice_lengths_A": [6.639, 6.639, 6.639], "face": "(110)", "cells_in_the_ending": 1, "outer_planes_before_relaxing": "N, C at 1.0 Å, N at 2.0 Å (the cut goes through a plane of N₂, and leaves it partly filled, with N)", "on_the_relaxed_bare_face": "each element's outermost atom lies at a depth of 0.0 Å for N, 0.0 Å for C and 0.7 Å for Si", "hse06_gap_eV": 5.56, "r2scan_rvv10_gap_without_spin_orbit_coupling_eV": 4.79, "spin_orbit_coupling_included": false, "bare_ionisation_energy_eV": 7.11, "bare_electron_affinity_eV": 1.55}, "film": {"formula": "Ca3AsN", "space_group": "Pnma", "lattice_lengths_A": [6.69, 9.496, 6.699], "face": "(100)", "cells_in_the_ending": 1, "outer_planes_before_relaxing": "Ca₂, Ca₂As₂N₂ at 1.5 Å, Ca₂ at 2.9 Å", "on_the_relaxed_bare_face": "each element's outermost atom lies at a depth of 0.0 Å for Ca, 1.1 Å for N and 1.3 Å for As", "note": "The lattice lengths are the unstrained crystal's, and the bare levels the strained film's.", "hse06_gap_eV": 1.63, "r2scan_rvv10_gap_without_spin_orbit_coupling_eV": 1.2, "spin_orbit_coupling_included": true, "bare_ionisation_energy_eV": 2.12, "bare_electron_affinity_eV": 0.49}, "fit": "1 cell of Ca₃AsN(100) on 1 of SiC₂N₄(110), with [001] along [001], in 62.3 Å² and 126 atoms; the film is strained by −0.9% and −1.1% in the plane and +0.7% along its normal", "values": {"valence_offset_eV": 2.06, "conduction_offset_eV": -1.87, "work_of_separation_J_per_m2": 0.85, "shortest_distance_across_A": 2.53, "interface_dipole_eV": -2.93, "alignment": "straddling (type I), with the lower conduction edge in Ca₃AsN and the higher valence edge in Ca₃AsN"}, "standard_errors": {"valence_offset_eV": 0.12, "conduction_offset_eV": 0.12, "interface_dipole_eV": 0.12}, "definitions": {"valence_offset_eV": "The film's valence edge less the substrate's.", "conduction_offset_eV": "The film's conduction edge less the substrate's.", "work_of_separation_J_per_m2": "The energy to part the interface into two relaxed slabs, with the film still strained.", "shortest_distance_across_A": "The shortest distance between an atom of the substrate and one of the film.", "interface_dipole_eV": "How far joining raises the film's levels against the substrate's, from where a common vacuum level puts them.", "standard_errors": "Rough allowances for tied endings, a field in a slab, charge in r²SCAN's bands or a semimetal's gap on the k-mesh. They aren't statistical, and leave out the method's own error."}, "search": ["the learned potential PET-MAD, with D3's dispersion, relaxed 32 placings of 2 pairs of endings, and has a work of separation of 1.40 J/m² for this one", "SiC₂N₄ ends, before relaxing and in one cell of its face, in N, C at 1.0 Å, N at 2.0 Å (the cut goes through a plane of N₂, and leaves it partly filled, with N)", "Ca₃AsN ends, before relaxing and in one cell of its face, in Ca₂, Ca₂As₂N₂ at 1.5 Å, Ca₂ at 2.9 Å"], "other_endings": [], "bonding": "shortest distance across 2.53 Å (Ca–N, the film's atom first); contacts within 1.17 times their covalent radii and 0.7 Å of both atoms' shortest: Ca–N 8.0 per nm² at 2.53–2.55 Å, Ca–C 1.6 per nm² at 2.84 Å, Ca–Si 1.6 per nm² at 3.33 Å", "structure": {"cell_A": [[6.639, 0.0, 0.0], [0.0, 9.39, 0.0], [0.0, 0.0, 56.0]], "symbols": "N C N Si Si C C N N N N N N C C N N Si Si C C N N N N N N C C N N Si Si C C N N N N N N C C N N Si Si C C N N N N N C N Ca Ca As Ca N N Ca As Ca Ca Ca Ca As Ca N N Ca As Ca Ca Ca Ca As Ca N N Ca As Ca Ca Ca Ca As Ca N N Ca As Ca Ca Ca Ca As Ca N N Ca As Ca Ca Ca Ca As Ca N N Ca As Ca Ca Ca Ca As Ca N N Ca As Ca Ca", "substrate_atoms": 56, "positions_from_the_learned_potential_A": [[1.83, 4.97, 6.95], [1.46, 5.06, 8.07], [1.13, 5.14, 9.29], [6.59, 5.15, 10.39], [3.69, 0.44, 10.92], [4.73, 7.36, 10.53], [5.07, 2.67, 10.29], [3.88, 8.24, 10.77], [5.46, 6.46, 10.31], [4.66, 1.5, 10.17], [5.55, 3.74, 10.36], [2.43, 1.0, 11.82], [0.52, 5.23, 11.98], [1.7, 0.45, 12.65], [1.46, 4.98, 12.71], [0.97, 0.0, 13.46], [2.35, 4.69, 13.46], [0.0, 0.0, 14.82], [3.32, 4.69, 14.82], [4.98, 2.35, 14.82], [4.98, 7.04, 14.82], [4.29, 3.33, 14.82], [5.67, 1.37, 14.82], [4.29, 6.06, 14.82], [5.67, 8.02, 14.82], [2.35, 4.69, 16.19], [0.97, 0.0, 16.19], [1.66, 4.69, 17.17], [1.66, 0.0, 17.17], [0.97, 4.69, 18.15], [2.35, 0.0, 18.15], [0.0, 4.69, 19.52], [3.32, 0.0, 19.52], [4.98, 7.04, 19.52], [4.98, 2.35, 19.52], [4.29, 8.02, 19.52], [5.67, 6.06, 19.52], [4.29, 1.37, 19.52], [5.67, 3.33, 19.52], [2.31, 0.02, 20.88], [0.95, 4.72, 20.91], [1.22, 9.03, 21.23], [1.64, 4.32, 21.81], [0.12, 8.65, 21.57], [2.38, 3.94, 22.69], [5.81, 8.64, 22.96], [2.99, 3.99, 24.3], [4.5, 1.65, 23.6], [4.46, 6.33, 23.54], [4.11, 2.59, 24.29], [4.89, 0.68, 23.0], [4.13, 5.4, 24.26], [4.77, 7.29, 22.88], [0.09, 8.52, 24.37], [1.22, 8.61, 24.83], [2.28, 8.68, 25.42], [6.06, 1.61, 49.05], [6.06, 6.37, 49.05], [4.95, 3.99, 47.72], [1.79, 8.68, 48.02], [1.33, 1.61, 47.92], [1.33, 6.36, 47.92], [1.56, 3.99, 47.9], [4.9, 8.68, 47.66], [3.35, 1.73, 46.49], [3.36, 6.24, 46.49], [0.05, 1.51, 45.94], [0.05, 6.46, 45.94], [1.52, 3.99, 44.63], [4.57, 8.68, 44.54], [4.77, 1.63, 44.53], [4.77, 6.34, 44.53], [4.97, 3.99, 44.55], [1.48, 8.68, 44.41], [2.93, 1.8, 43.07], [2.93, 6.17, 43.07], [6.25, 1.47, 42.68], [6.25, 6.5, 42.68], [4.78, 3.99, 41.28], [1.7, 8.68, 41.22], [1.47, 1.64, 41.19], [1.47, 6.33, 41.19], [1.24, 3.99, 41.16], [4.8, 8.68, 41.1], [3.32, 1.8, 39.71], [3.33, 6.17, 39.71], [0.01, 1.47, 39.31], [0.01, 6.5, 39.31], [1.48, 3.99, 37.92], [4.56, 8.68, 37.85], [4.79, 1.64, 37.82], [4.79, 6.33, 37.82], [5.02, 3.99, 37.79], [1.46, 8.68, 37.73], [2.93, 1.8, 36.34], [2.93, 6.17, 36.34], [6.25, 1.47, 35.94], [6.25, 6.5, 35.94], [4.78, 3.99, 34.55], [1.7, 8.68, 34.49], [1.47, 1.64, 34.46], [1.47, 6.33, 34.46], [1.24, 3.99, 34.43], [4.8, 8.68, 34.36], [3.32, 1.8, 32.97], [3.33, 6.17, 32.97], [0.01, 1.47, 32.57], [0.01, 6.5, 32.57], [1.49, 3.99, 31.38], [4.63, 8.68, 31.06], [4.81, 1.66, 31.16], [4.81, 6.31, 31.16], [5.0, 3.98, 31.11], [1.53, 8.68, 31.22], [2.87, 1.83, 29.63], [2.87, 6.14, 29.64], [6.15, 1.67, 29.05], [6.16, 6.3, 29.06], [4.57, 3.99, 28.02], [1.27, 8.68, 27.72], [1.51, 1.69, 27.79], [1.51, 6.27, 27.78], [1.16, 3.98, 27.15], [4.62, 8.68, 28.11], [3.34, 1.43, 26.38], [3.36, 6.52, 26.39]], "relaxed_positions_A": [[1.83, 4.97, 6.95], [1.46, 5.06, 8.07], [1.13, 5.14, 9.29], [6.59, 5.15, 10.39], [3.69, 0.44, 10.92], [4.73, 7.36, 10.53], [5.07, 2.67, 10.29], [3.88, 8.24, 10.77], [5.46, 6.46, 10.31], [4.66, 1.5, 10.17], [5.55, 3.74, 10.36], [2.43, 1.0, 11.82], [0.52, 5.23, 11.98], [1.7, 0.45, 12.65], [1.46, 4.98, 12.71], [0.97, 0.0, 13.46], [2.35, 4.69, 13.46], [0.0, 0.0, 14.82], [3.32, 4.69, 14.82], [4.98, 2.35, 14.82], [4.98, 7.04, 14.82], [4.29, 3.33, 14.82], [5.67, 1.37, 14.82], [4.29, 6.06, 14.82], [5.67, 8.02, 14.82], [2.35, 4.69, 16.19], [0.97, 0.0, 16.19], [1.66, 4.69, 17.17], [1.66, 0.0, 17.17], [0.97, 4.69, 18.15], [2.35, 0.0, 18.15], [0.0, 4.69, 19.52], [3.32, 0.0, 19.52], [4.98, 7.04, 19.52], [4.98, 2.35, 19.52], [4.29, 8.02, 19.52], [5.67, 6.06, 19.52], [4.29, 1.37, 19.52], [5.67, 3.33, 19.52], [2.3, 0.02, 20.86], [0.97, 4.73, 20.88], [1.21, 9.04, 21.24], [1.62, 4.31, 21.81], [0.12, 8.69, 21.61], [2.29, 3.9, 22.72], [5.83, 8.62, 23.02], [2.92, 3.95, 24.34], [4.46, 1.62, 23.63], [4.43, 6.3, 23.55], [4.05, 2.57, 24.26], [4.86, 0.63, 23.07], [4.02, 5.37, 24.22], [4.82, 7.25, 22.92], [0.15, 8.52, 24.4], [1.29, 8.6, 24.84], [2.36, 8.65, 25.41], [6.04, 1.59, 49.11], [6.04, 6.35, 49.11], [4.93, 3.97, 47.78], [1.77, 8.66, 48.07], [1.3, 1.59, 47.97], [1.3, 6.34, 47.97], [1.54, 3.97, 47.96], [4.87, 8.66, 47.72], [3.33, 1.71, 46.55], [3.33, 6.23, 46.55], [0.03, 1.49, 46.0], [0.03, 6.44, 46.0], [1.5, 3.97, 44.69], [4.55, 8.66, 44.6], [4.75, 1.61, 44.59], [4.75, 6.32, 44.59], [4.95, 3.97, 44.61], [1.46, 8.66, 44.47], [2.91, 1.79, 43.13], [2.91, 6.15, 43.13], [6.23, 1.46, 42.74], [6.23, 6.48, 42.74], [4.76, 3.97, 41.34], [1.68, 8.66, 41.28], [1.45, 1.62, 41.25], [1.45, 6.32, 41.25], [1.22, 3.97, 41.22], [4.78, 8.66, 41.16], [3.3, 1.79, 39.76], [3.3, 6.15, 39.77], [-0.02, 1.46, 39.37], [-0.02, 6.48, 39.37], [1.46, 3.97, 37.97], [4.54, 8.66, 37.91], [4.77, 1.62, 37.88], [4.77, 6.31, 37.88], [5.0, 3.97, 37.85], [1.44, 8.66, 37.79], [2.91, 1.79, 36.4], [2.91, 6.15, 36.4], [6.23, 1.46, 36.0], [6.23, 6.48, 36.0], [4.76, 3.97, 34.61], [1.68, 8.66, 34.54], [1.45, 1.62, 34.51], [1.45, 6.32, 34.52], [1.22, 3.97, 34.48], [4.78, 8.66, 34.42], [3.3, 1.79, 33.03], [3.3, 6.15, 33.03], [-0.02, 1.46, 32.63], [-0.02, 6.48, 32.63], [1.47, 3.97, 31.37], [4.62, 8.66, 31.11], [4.79, 1.64, 31.2], [4.79, 6.29, 31.2], [4.94, 3.97, 31.15], [1.47, 8.66, 31.18], [2.9, 1.76, 29.65], [2.9, 6.17, 29.65], [6.22, 1.65, 29.16], [6.22, 6.28, 29.16], [4.58, 3.97, 28.06], [1.22, 8.66, 27.68], [1.52, 1.65, 27.8], [1.53, 6.28, 27.8], [1.25, 3.96, 27.22], [4.65, 8.66, 28.15], [3.39, 1.37, 26.4], [3.4, 6.55, 26.4]], "largest_force_eV_per_A": 0.158}, "notes_on_the_results": {"warnings": ["The slab of SiC₂N₄ carries a field, by which its levels are put 0.82 eV higher at the interface than in its middle. The values are less sure for that.", "Alone, the slab of SiC₂N₄ has states deep in its gap, as a face that isn't fully reconstructed does. Its bare levels, the dipole and the work may therefore be far from a real surface's, and so may the line-up where the crystals hardly bond.", "The joined cell has next to no gap in r²SCAN, so the offsets depend on how the states there are filled.", "The joined cell has rearranged, moving an atom of N in SiC₂N₄ by 2.2 Å, and another search could end elsewhere.", "Alone, the slab of SiC₂N₄ has rearranged, moving an atom of N by 4.3 Å. Its bare levels are that slab's, and the work is measured against it."]}, "run_times": ["structure search with the learned potential PET-MAD and D3 (126 atoms): 764 s on 16 vCPUs (AMD EPYC).", "r²SCAN+rVV10 potentials and edges of a bulk crystal in our DFT code, 2 runs (14 to 20 atoms): 5 to 7 s each on 16 vCPUs (AMD EPYC).", "HSE06 band edges of a bulk crystal in our DFT code (14 atoms): 7 s on 16 vCPUs (AMD EPYC).", "HSE06 band edges of a bulk crystal in our DFT code (20 atoms): 8 s on 60 vCPUs (AMD EPYC).", "r²SCAN+rVV10 relaxation of a slab in our DFT code, 4 runs (56 to 126 atoms): 61 to 958 s each on 16 vCPUs (AMD EPYC, Intel Xeon).", "r²SCAN+rVV10 single point of a slab in our DFT code, 3 runs (56 to 126 atoms): 23 to 117 s each on 16 vCPUs (AMD EPYC)."]}